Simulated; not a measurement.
{"material": "NbC", "structure_type": "space group Fm-3m", "space_group": "Fm-3m (225)", "method": "Plane-wave PAW DFT, on a perfect, fully ordered crystal. r²SCAN, PBEsol and RPBE each relaxed it at 0 K within its space group, and searched its primitive cell for a lower electronic or magnetic state. Each keeps its own lattice. The main method is r²SCAN, whose lattice and moments any further method takes, with no such search. Spin–orbit coupling is left out unless it's named. The values are thermal means at 295 K over the interpolated bands' Fermi surface, of both spins. ρλ is the resistivity times the mean free path if every state has the same path, and at equal specularity and reflection a lower one usually means that walls and grain boundaries cost less. Its mean is that of the mean conductivity. The ballistic conductance is per area of the named plane. Sheets are counted in the double-zone scheme where the space group sticks bands together. These values have no lab check of their own.", "conventional_cell_by_method": {"r²SCAN": {"a_A": 4.4818}, "PBEsol": {"a_A": 4.4497}, "RPBE": {"a_A": 4.5039}}, "primitive_cell_in_r²SCAN": {"vectors_A": [[0.0, 2.2409, 2.2409], [2.2409, 0.0, 2.2409], [2.2409, 2.2409, 0.0]], "fractional_sites": [["Nb", 0.0, 0.0, 0.0], ["C", 0.5, 0.5, 0.5]]}, "by_method": {"r²SCAN": {"rho_lambda_1e-16_ohm_m2": 7.17, "ballistic_conductance_1e15_S_m2": {"(001)": 0.919, "(110)": 1.05, "(111)": 1.11, "mean over all planes": 1.05}, "area_of_both_spins_per_A2": 42.6, "mean_speed_1e5_m_s": 8.59, "states_per_eV_and_atom": 0.35}, "PBEsol": {"rho_lambda_1e-16_ohm_m2": 7.08, "ballistic_conductance_1e15_S_m2": {"(001)": 0.936, "(110)": 1.07, "(111)": 1.12, "mean over all planes": 1.06}, "area_of_both_spins_per_A2": 43.2, "mean_speed_1e5_m_s": 8.31, "states_per_eV_and_atom": 0.357}, "RPBE": {"rho_lambda_1e-16_ohm_m2": 7.26, "ballistic_conductance_1e15_S_m2": {"(001)": 0.911, "(110)": 1.04, "(111)": 1.09, "mean over all planes": 1.03}, "area_of_both_spins_per_A2": 42.1, "mean_speed_1e5_m_s": 8.04, "states_per_eV_and_atom": 0.374}, "r²SCAN with spin–orbit coupling": {"rho_lambda_1e-16_ohm_m2": 7.15, "ballistic_conductance_1e15_S_m2": {"(001)": 0.921, "(110)": 1.06, "(111)": 1.11, "mean over all planes": 1.05}, "area_of_both_spins_per_A2": 42.7, "mean_speed_1e5_m_s": 8.59, "states_per_eV_and_atom": 0.35}, "LAK": {"rho_lambda_1e-16_ohm_m2": 7.15, "ballistic_conductance_1e15_S_m2": {"(001)": 0.919, "(110)": 1.05, "(111)": 1.11, "mean over all planes": 1.05}, "area_of_both_spins_per_A2": 42.7, "mean_speed_1e5_m_s": 8.73, "states_per_eV_and_atom": 0.345}, "TASK": {"rho_lambda_1e-16_ohm_m2": 7.16, "ballistic_conductance_1e15_S_m2": {"(001)": 0.919, "(110)": 1.05, "(111)": 1.11, "mean over all planes": 1.05}, "area_of_both_spins_per_A2": 42.7, "mean_speed_1e5_m_s": 9.07, "states_per_eV_and_atom": 0.332}, "HSE06": {"rho_lambda_1e-16_ohm_m2": 7.18, "ballistic_conductance_1e15_S_m2": {"(001)": 0.915, "(110)": 1.05, "(111)": 1.1, "mean over all planes": 1.04}, "area_of_both_spins_per_A2": 42.6, "mean_speed_1e5_m_s": 9.95, "states_per_eV_and_atom": 0.301}}, "mean_rho_lambda": {"range_across_methods_as_percent_of_their_mean": 2.5, "over_copper's_in_the_same_functional": {"r²SCAN": 1.09, "PBEsol": 1.09, "RPBE": 1.05, "r²SCAN with spin–orbit coupling": 1.09, "LAK": 1.09, "TASK": 1.09, "HSE06": 1.09}}, "sheets_in_r²SCAN_at_0_K_with_at_least_1_percent_of_the_area": [{"copies": 1, "form": "open", "percent_of_the_area": 87.0, "mean_speed_1e5_m_s": 8.82}, {"copies": 1, "form": "closed, around electrons", "percent_of_the_area": 12.0, "mean_speed_1e5_m_s": 7.18}, {"copies": 1, "form": "closed, around electrons", "percent_of_the_area": 1.4, "mean_speed_1e5_m_s": 5.59}], "percent_of_the_projected_states_within_0.1_eV_of_the_Fermi_level_in_r²SCAN": {"Nb s": 1, "Nb d": 75, "C s": 2, "C p": 23}, "run_times": ["r²SCAN relaxation of the crystal, with a search for lower electronic states, in the DFT code (2 atoms): 13 s on 32 vCPUs (AMD EPYC).", "PBEsol relaxation of the crystal, with a search for lower electronic states, in the DFT code (2 atoms): 12 s on 32 vCPUs (AMD EPYC).", "RPBE relaxation of the crystal, with a search for lower electronic states, in the DFT code (2 atoms): 28 s on 32 vCPUs (Intel Xeon).", "r²SCAN Fermi surface, in the DFT code (2 atoms): 6 s on 16 vCPUs (Intel Xeon 6975P-C).", "PBEsol Fermi surface, in the DFT code (2 atoms): 5 s on 16 vCPUs (AMD EPYC).", "RPBE Fermi surface, in the DFT code (2 atoms): 12 s on 16 vCPUs (Intel Xeon).", "r²SCAN with spin–orbit coupling Fermi surface, in the DFT code (2 atoms): 8 s on 16 vCPUs (Intel Xeon 6975P-C).", "LAK Fermi surface, in the DFT code (2 atoms): 7 s on 16 vCPUs (Intel Xeon).", "TASK Fermi surface, in the DFT code (2 atoms): 6 s on 16 vCPUs (AMD EPYC).", "HSE06 Fermi surface, in the DFT code (2 atoms): 13 s on 16 vCPUs (Intel Xeon 6975P-C)."]}